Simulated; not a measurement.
{"formula": "Ca3Si9B36C", "space_group": "R3m", "property": "dielectric response", "method": {"name": "r²SCAN perturbation theory, at 0 K", "program": "dft", "known_error": "In our tests against measurements, in r²SCAN, electronic permittivities of main-group and closed-shell compounds were typically 4% too high (65 crystals), and static ones under 20 were 4% off (85, mostly measured at room temperature)."}, "notes": ["The indices and the reflectance, at normal incidence, hold well below the gap and above the vibrations, and the polarisability is by Clausius and Mossotti's relation. A single permittivity is a mean over directions, and the single index and the reflectance follow from the mean electronic permittivity. The principal indices are listed lowest first, and the birefringence is their spread.", "Tensors have x along a and y in the plane of a and b, and a Born tensor is that of the atom at its site's listed position, with a row for each direction of the field. An element's sites are numbered in the structure's order.", "The listed frequencies are harmonic, at Γ and transverse, with each degenerate set given once. Stability away from Γ wasn't calculated.", "The static permittivity is for a cell that keeps its shape, so it leaves out any part from a piezoelectric strain.", "The remaining notes are on the crystal's structure and ground state.", "The gap in r²SCAN is typically 20 to 30% too narrow, by our tests."], "caution": "Some of these results are doubtful; see the notes after them.", "structure": {"cell": {"a": 10.146, "c": 16.558}, "sites": [["Ca", "9b", 0.1661, 0.8339, 0], ["Si", "3a", 0, 0, 0.0945], ["Si", "3a", 0, 0, 0.2364], ["Si", "3a", 0, 0, 0.7116], ["Si", "9b", 0.1325, 0.8675, 0.2728], ["Si", "9b", 0.1999, 0.8001, 0.7288], ["B", "9b", 0.0858, 0.9142, 0.5632], ["B", "9b", 0.1432, 0.8568, 0.3982], ["B", "9b", 0.1855, 0.8145, 0.6034], ["B", "9b", 0.2366, 0.7634, 0.4367], ["B", "18c", 0.0007, 0.1783, 0.8642], ["B", "18c", 0.0069, 0.2952, 0.5518], ["B", "18c", 0.0393, 0.3631, 0.4505], ["B", "18c", 0.1603, 0.4908, 0.1356], ["C", "3a", 0, 0, 0.6006]], "relaxed_in": "r²SCAN", "starting_structure": "a guess, made by putting other elements into another crystal's structure, and relaxing or resizing it with learned potentials"}, "values": {"static_permittivity": 10.7, "electronic_permittivity": 8.78, "ionic_permittivity": 1.95, "refractive_index": 2.96, "principal_refractive_indices": [2.915, 2.986, 2.986], "birefringence": 0.07, "reflectance_below_the_gap": 0.245, "electronic_polarisability_Å3_per_formula_unit": 84.8, "static_permittivity_tensor": [[11.0, 0, 0], [0, 11.0, 0], [0, 0, 10.1]], "electronic_permittivity_tensor": [[8.92, 0, 0], [0, 8.92, 0], [0, 0, 8.5]], "born_charges_e": [{"site": "Ca", "mean": 2.83, "tensor": [[2.76, 0.1, -0.1], [0.1, 2.88, 0.06], [-0.01, 0, 2.84]]}, {"site": "Si1", "mean": -0.36, "tensor": [[-0.41, 0, 0], [0, -0.41, 0], [0, 0, -0.25]]}, {"site": "Si2", "mean": -0.31, "tensor": [[-0.38, 0, 0], [0, -0.38, 0], [0, 0, -0.17]]}, {"site": "Si3", "mean": 1.5, "tensor": [[1.09, 0, 0], [0, 1.09, 0], [0, 0, 2.32]]}, {"site": "Si4", "mean": 0.53, "tensor": [[0.94, -0.68, 0.26], [-0.68, 0.15, -0.15], [0.36, -0.21, 0.51]]}, {"site": "Si5", "mean": 0.64, "tensor": [[1.11, -0.73, 0.21], [-0.73, 0.27, -0.12], [0.25, -0.15, 0.54]]}, {"site": "B1", "mean": 0.32, "tensor": [[0.81, -0.63, -0.65], [-0.63, 0.08, 0.38], [-0.32, 0.19, 0.07]]}, {"site": "B2", "mean": -0.42, "tensor": [[-0.8, 0.01, 0.23], [0.01, -0.79, -0.13], [-0.11, 0.07, 0.34]]}, {"site": "B3", "mean": -0.51, "tensor": [[-0.88, 0.02, 0.2], [0.02, -0.85, -0.11], [-0.09, 0.05, 0.19]]}, {"site": "B4", "mean": -0.7, "tensor": [[-0.53, -0.3, -0.38], [-0.3, -0.87, 0.22], [-0.1, 0.06, -0.7]]}, {"site": "B5", "mean": -0.19, "tensor": [[0.33, -0.02, -0.02], [-0.06, -0.43, -0.08], [-0.02, -0.09, -0.48]]}, {"site": "B6", "mean": -0.39, "tensor": [[-0.07, 0.46, -0.46], [0.46, -0.67, -0.14], [-0.34, -0.15, -0.43]]}, {"site": "B7", "mean": -0.3, "tensor": [[0.06, -0.51, 0.48], [-0.35, -0.56, -0.14], [0.31, -0.23, -0.39]]}, {"site": "B8", "mean": -0.3, "tensor": [[0.16, 0.01, -0.06], [0.11, -0.47, -0.15], [0.08, -0.1, -0.6]]}, {"site": "C", "mean": -1.82, "tensor": [[-1.83, 0, 0], [0, -1.83, 0], [0, 0, -1.82]]}], "infrared_active_frequencies_cm-1": [169, 175, 184, 200, 213, 218, 223, 244, 307, 311, 320, 333, 355, 368, 369, 378, 384, 384, 402, 423, 424, 441, 447, 452, 464, 474, 501, 528, 531, 546, 568, 576, 585, 586, 602, 618, 628, 655, 663, 665, 677, 697, 698, 706, 708, 709, 728, 744, 744, 750, 756, 761, 769, 776, 781, 816, 820, 840, 845, 853, 860, 872, 872, 882, 889, 898, 898, 902, 910, 949, 953, 972, 994, 999, 1025, 1058, 1060], "permittivity_that_each_adds": [0.48, 0.02, 0.0, 0.09, 0.0, 0.07, 0.29, 0.53, 0.0, 0.0, 0.0, 0.0, 0.07, 0.01, 0.01, 0.0, 0.01, 0.0, 0.02, 0.0, 0.04, 0.0, 0.06, 0.0, 0.0, 0.03, 0.01, 0.01, 0.01, 0.01, 0.02, 0.0, 0.0, 0.0, 0.0, 0.0, 0.0, 0.0, 0.0, 0.0, 0.0, 0.0, 0.0, 0.0, 0.0, 0.0, 0.0, 0.0, 0.0, 0.0, 0.0, 0.0, 0.0, 0.0, 0.01, 0.0, 0.0, 0.0, 0.01, 0.01, 0.0, 0.01, 0.0, 0.01, 0.0, 0.0, 0.0, 0.0, 0.04, 0.0, 0.0, 0.03, 0.0, 0.0, 0.01, 0.0, 0.0], "other_optical_frequencies_cm-1": [192, 288, 340, 421, 441, 513, 548, 585, 609, 656, 691, 723, 732, 755, 794, 799, 854, 879, 916], "highest_polar_longitudinal_frequency_cm-1": 1060}, "ground_state": {"method": "r²SCAN", "program": "dft", "energy_above_hull_meV_per_atom": 0, "magnetic_order": "none"}, "notes_on_the_results": {"notes": ["The k-mesh may be coarse for the vibrations. It wasn't refined further, since a small error in their forces would change the static permittivity by under 4%.", "Of the 1.95 that the ions add to the mean permittivity, 0.53 comes from the vibration at 244 cm⁻¹ (kinetic energy 42% Si, 28% Ca and 28% B), 0.48 from that at 169 cm⁻¹ (84% Ca and 12% Si) and 0.29 from that at 223 cm⁻¹ (48% Ca, 34% Si and 17% B). The polar vibrations' mean frequency, weighted by what each adds and taken over inverse squares, is 226 cm⁻¹.", "The lowest optical vibration's kinetic energy is 84% Ca and 12% Si, and the highest one's 94% B."]}, "run_times": {"this_property": ["r²SCAN DFPT Γ-point phonons, permittivity and Born charges with their ground state (49 atoms, 50 k-points, further k-points of its own for the field's response): 4.0 min on 16 vCPUs (Intel Xeon)."]}}